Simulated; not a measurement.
{"capacitor": "A film of tetragonal (P4mm) BaTiO₃ (001), 17 cation planes thick, ending in BaO, at the polar bulk's lattice, between VO₂-ended SrVO₃(001) electrodes", "model": "It's a periodic stack at 0 K, which starts as one domain with abrupt, coherent interfaces, though the search may move their outermost anions. One slab of the electrode joins the film's top to the next image's bottom, which shorts the capacitor. The cell's area is 15.7 Å², each plane has 1 of the film's cations, and the electrodes are strained onto it. All but three planes at each face of the film move sideways as one, so in its middle the octahedra can't tilt, nor the film polarise in its plane. Each electrode is centred on the fourfold axis of a simple perovskite's cell, and the stack is held to whatever symmetry it has.", "method": "Plane-wave PAW DFT in VASP 6.6.1 at 520 eV, with 6 irreducible k-points, Gaussian smearing of 0.15 eV and no spin. For each face the learned potential PET-MAD proposed structures, from the registries that keep a simple perovskite's fourfold axis, at one orientation of the electrode. The whole stack's atoms and its third cell vector were then relaxed in r²SCAN+rVV10, with PET-MAD proposing the steps. Every other method is a single point on that structure. A barrier is the distance from the Fermi level to the film's band edge, extrapolated to its outermost cations along the straight line of the electrostatic potential at its middle's atoms, whose slope is the field. In a polar (001) fluorite that line is fitted with a tail from each face, which falls to 31% a plane, so its field is the one that the middle would have without the faces' distortions. r²SCAN+rVV10's edges are those of a crystal that repeats the film's middle, on a Γ-centred mesh and without spin–orbit coupling. Each other method's edges are those, moved by its difference from r²SCAN+rVV10 in the bulk. r²SCAN+rVV10, PBEsol, LDA and RPBE, whose gaps are too small, are each self-consistent in the whole stack. The values with HSE06's edges keep r²SCAN+rVV10's potential and Fermi level in the stack. Here HSE06 is also self-consistent in the whole stack, electrode included, on a coarser mesh of 3 irreducible k-points, of 4×4, with its exact exchange on 2×2. Its difference from r²SCAN+rVV10 on that mesh is added to r²SCAN+rVV10's values on the usual one. A hybrid isn't reliable in metals, so neither HSE06 value is a reference for the other. As a second code, Quantum ESPRESSO 7.5 repeats PBEsol on the same structure and k-points, with PseudoDojo's norm-conserving pseudopotentials at 84 Ry.", "known_errors": "These ideal interfaces miss our marks against measured ones, which are rough, oxidised and full of defects. Our 52 barriers with HSE06's edges are a mean of 0.6 eV (28%) off, counting three that we couldn't calculate as wholly wrong, and their changes between electrodes 0.47 eV (94%), with 71% of signs right. In GaN the Fermi level always came out too near the valence band, by up to 1.2 eV. In our own tests, HSE06 in the whole stack differed from its edges alone by a mean of 0.15 eV, and by up to 0.7 (25%). An electrode twice as thick moved two stacks' barriers by up to 0.07 eV (3%), and Quantum ESPRESSO matched VASP's PBEsol barriers to a mean of 0.01 eV (under 1%). Faces of nearly the same energy can have very different barriers, and the search can miss a lower one. Between HfO₂, Hf₀.₅Zr₀.₅O₂ and ZrO₂ on one electrode, beyond the usual shift between those films, 30% of the barriers differed by over 0.25 eV (14% of their mean), and the worst by 2.5 eV, which can reverse the change on switching. So such a difference may come from the face that was found, and not from the film or electrode.", "numerical_checks": "The relaxation took 7 DFT points, and left a largest force of 0.051 eV/Å. A single point with spin ended with moments of up to 1.22 µB, on V, and an energy 0.480 eV a cell lower. A finer k-mesh moves PBEsol's barriers by up to 0.058 eV (3.2% of its gap), and the voltage across the film from -0.538 to -0.478 V (by 11%). Spin moves r²SCAN+rVV10's barriers by up to 0.082 eV (3.7% of its gap), and the voltage across the film from -0.620 to -0.746 V (by 20%).", "doubts": ["Some of these results are doubtful; see the notes after them."], "the_film's_bulk": {"lattice": "stress-free", "atoms_in_its_cell": 5, "that_cell's_r²SCAN+rVV10_edges_A": [3.965, 3.965, 4.061], "angles_deg": [90.0, 90.0, 90.0], "gaps_eV": {"r²SCAN+rVV10": 2.23, "PBEsol": 1.83, "LDA": 1.78, "RPBE": 1.91, "TASK": 2.62, "HSE06": 3.33}, "the_polar_phase's_r²SCAN+rVV10_polarisation_across_the_film_uC_per_cm2": 34.4, "its_PBEsol_optical_permittivity": 5.65}, "the_electrodes": {"crystal": "cubic perovskite SrVO₃", "face": "VO₂-ended SrVO₃(001)", "r²SCAN+rVV10_bulk_a_b_c_A": [3.82, 3.82, 3.82], "principal_strains_to_fit_the_film_percent": [3.8, 3.8], "atomic_planes": 7, "atoms_in_its_first_plane": {"V": 1, "O": 2}}, "outcome_polarised_upwards": "It stays polar, with 79% of the bulk's polarisation across its middle.", "barriers_at_the_bottom_and_top_eV": {"HSE06's edges on r²SCAN+rVV10's line-up": {"for_electrons": [0.87, 0.25], "for_holes": [2.45, 3.07]}, "r²SCAN+rVV10": {"for_electrons": [0.48, -0.14], "for_holes": [1.73, 2.35]}, "PBEsol": {"for_electrons": [0.37, -0.17], "for_holes": [1.44, 1.98]}, "LDA": {"for_electrons": [0.36, -0.18], "for_holes": [1.41, 1.94]}, "RPBE": {"for_electrons": [0.41, -0.16], "for_holes": [1.49, 2.05]}, "HSE06 in the whole stack": {"for_electrons": [0.72, 0.04], "for_holes": [2.6, 3.28]}, "PBEsol in Quantum ESPRESSO": {"for_electrons": [0.36, -0.18], "for_holes": [1.45, 1.99]}}, "barriers_on_the_coarser_mesh_eV": {"r²SCAN+rVV10": {"for_electrons": [0.4, -0.17], "for_holes": [1.81, 2.38]}, "HSE06": {"for_electrons": [0.64, 0.02], "for_holes": [2.68, 3.31]}}, "notes_on_the_results": {"doubts": ["In this stack, in r²SCAN+rVV10 a band edge at a face is past the Fermi level, so carriers have spilled into the film. ", "The whole stack's exact exchange is on a halved mesh. "]}, "run_times": ["search for an interface's structure with the learned potential PET-MAD, 2 runs (35 atoms): 43 to 49 s each on 8 vCPUs (Intel Xeon).", "first relaxation of a capacitor with the learned potential PET-MAD (60 atoms): 13 s on 8 vCPUs (AMD EPYC).", "PBEsol single points of a capacitor, and of a crystal that repeats its film's middle, in Quantum ESPRESSO (60 atoms): 945 s on 32 vCPUs (AMD EPYC)."]}